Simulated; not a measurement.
{"property": "nucleation of a metal on a surface: a small cluster, flat against heaped", "metal": "In", "atoms": 5, "substrate": "monolayer MoTe₂", "series": ["In clusters on monolayer MoTe₂, by the number of atoms", "Clusters of 5 atoms on monolayer MoTe₂, by the metal", "Clusters of 5 In atoms, by the substrate"], "slab": "It's one free-standing layer. Its cell has 48 atoms.", "method": "Plane-wave PAW DFT, with a dipole correction, a 2×2 k-mesh and 0.03 eV of Gaussian smearing, from which the energies are extrapolated to none. r²SCAN+rVV10 (cutoff 450 eV) chose the structures. PBEsol (420 eV) and rev-vdW-DF2 (420 eV) relaxed those again wherever they give a value, with no wider search. Each of these has its own lattice constant. In the DFT code each final energy had a search for lower electronic states with collinear spins, which doesn't try every magnetic order. There is no spin–orbit, zero-point or thermal term, and no vibrations were calculated. The free atom is in each method's lowest state, which needn't be the real atom's.", "search": "The learned potentials PET-MAD-S v1.6.0 and PET-OMat-S v1.0.0 (with D3) and a third one relaxed 470 random, grown and altered starts, and any that split or came within 4.3 Å of its periodic image was dropped. r²SCAN+rVV10 at 450 eV on a 1×1 k-mesh shifted off Γ began to relax 22 of their low structures, and went on with 8, of which 3 had the full settings. A potential also chose some of the relaxations' steps, but every structure here ends on DFT's own forces (at most 0.06 eV/Å, or 0.08 in the other relaxed methods). The lone adatom was relaxed from a structure that another search had found.", "definitions": "A cluster is heaped if an atom sits on top of others, or stands over 1.2 Å above one and clearly further from the slab, so an upright one counts. Any other is called flat, and can be tilted, puckered or even three-dimensional. Either may be a saddle. One under which a bond of the slab has parted counts apart, as reacted. Reactions, alloying and defects weren't searched for. But for their difference, the energies are of the lower of flat and heaped, and a positive binding is a gain.", "known_errors": "This method missed our own marks against measurements. In r²SCAN+rVV10, dimers' binding on metals had a median error of 47% (0.09 eV; always guessing the measured median gives 34%), too strong in 6 of 14, with the right sign in 10 of 11 changes over 0.1 eV. Lone atoms' binding, nearly all on metals, had a median error of 26% (0.53 eV; always guessing the measured median gives 15%), too strong in 21 of 26, with the right sign in 48 of 62 changes over 0.1 eV. Whether the flat cluster of six is the lower gave the observed wetting in 50 of 59 pairs, and wrongly said 'wets' in 9 and 'does not wet' in 0, while guessing that metals alone are wetted gets 50. No nitride, silica or passivated face was among these. A search of twice the effort from another seed, on 25 random pairs of this sort, ended over 0.1 eV lower for 8 of 129 structures and as much higher for 1 (by at most 1.2 eV, or 11% of that one's binding against free atoms). It found 6 forms that the first hadn't, and missed 3. With a denser mesh (and a metal one layer thicker) or a wider sheet, the binding per atom of 12 clusters of four against free atoms moved by at most 0.09 eV (2%). Heaped less flat moved by at most 0.11 eV (10% of its mean size), but for one case whose new search missed the lowest heap, by 2.0 eV.", "doubts": ["Some of these results are doubtful; see the notes after them."], "energies_eV": {"heaped less flat, for the whole cluster (positive if flat is lower)": {"r²SCAN+rVV10": 0.12, "PBEsol": -0.02, "rev-vdW-DF2": 0.09}, "binding per atom, against lone adatoms": {"r²SCAN+rVV10": 0.49, "PBEsol": 0.58, "rev-vdW-DF2": 0.52}, "binding of the last atom, against a lone adatom": {"r²SCAN+rVV10": 0.56, "PBEsol": 0.62, "rev-vdW-DF2": 0.54}, "binding per atom, against free atoms": {"r²SCAN+rVV10": 1.8, "PBEsol": 1.87, "rev-vdW-DF2": 1.7}, "binding against two clusters, of 3 and 2 atoms": {"r²SCAN+rVV10": 1.5, "PBEsol": 1.5, "rev-vdW-DF2": 1.33}}, "agreement_on_the_sign": {"heaped less flat, for the whole cluster (positive if flat is lower)": "too close to tell, as a value is within 0.05 eV of zero", "binding per atom, against lone adatoms": "all 3 methods agree"}, "structures_in_r²SCAN+rVV10": {"surface_cell_ang": [[14.16, 0.0], [7.08, 12.26]], "flat": {"shape": "planar", "raised_atoms": 0, "distances_between_neighbours_ang": [2.94, 2.95, 2.99, 3.02, 3.08], "each_atom's_nearest_in_the_slab_ang": ["Te 2.99", "Te 3.32", "Te 3.12", "Te 3.11", "Te 3.23"], "heights_over_the_clean_slab's_highest_atom_but_H_ang": [2.92, 2.81, 3.05, 2.92, 2.83], "largest_move_of_a_slab_atom_but_H_ang": 0.15, "bader_charge_e": 0.72, "atoms'_Hirshfeld_moments_muB": [0.0, 0.0, 0.0, 0.0, 0.0], "moment_of_the_cell_muB": 1.0, "highest_filled_and_lowest_empty_level_on_the_mesh_from_the_vacuum_eV": [-3.84, -3.55], "binding_within_the_cluster_lifted_off_and_frozen_eV": 6.61, "binding_of_that_frozen_cluster_to_the_slab_eV": 2.4, "distance_to_its_periodic_image_ang": 8.1, "atoms_from_its_middle_ang": ["In -0.32 1.07 0.01", "In -3.19 2.19 -0.10", "In 2.65 0.73 0.14", "In 1.89 -2.19 0.02", "In -1.02 -1.80 -0.07"], "nearest_slab_atoms_ang": ["Te -0.68 0.73 -2.93", "Te 1.15 -2.32 -3.01", "Te 2.85 0.69 -2.97", "Te -2.40 -2.35 -2.94", "Te -2.41 3.76 -2.92", "Te -4.18 0.69 -2.91"]}, "heaped": {"shape": "three-dimensional", "raised_atoms": 1, "distances_between_neighbours_ang": [2.86, 3.0, 3.02, 3.03, 3.1, 3.2, 3.27, 3.63], "each_atom's_nearest_in_the_slab_ang": ["Te 3.04", "Te 3.39", "Te 5.31", "Te 3.27", "Te 3.20"], "heights_over_the_clean_slab's_highest_atom_but_H_ang": [2.95, 2.96, 5.0, 2.63, 2.97], "largest_move_of_a_slab_atom_but_H_ang": 0.04, "bader_charge_e": 0.5, "atoms'_Hirshfeld_moments_muB": [0.0, 0.0, 0.2, 0.2, 0.0], "moment_of_the_cell_muB": 1.0, "highest_filled_and_lowest_empty_level_on_the_mesh_from_the_vacuum_eV": [-4.07, -3.79], "binding_within_the_cluster_lifted_off_and_frozen_eV": 6.91, "binding_of_that_frozen_cluster_to_the_slab_eV": 1.98, "distance_to_its_periodic_image_ang": 10.0, "atoms_from_its_middle_ang": ["In 2.19 0.94 -0.35", "In -0.62 2.02 -0.34", "In -0.59 -0.18 1.70", "In -2.01 -0.92 -0.67", "In 1.03 -1.86 -0.34"], "nearest_slab_atoms_ang": ["Te 1.63 0.99 -3.34", "Te -0.12 -2.05 -3.32", "Te -1.88 0.99 -3.32", "Te -3.68 -2.07 -3.29"]}}, "lone_adatom": {"binding_against_the_free_atom_eV": {"r²SCAN+rVV10": 1.31, "PBEsol": 1.29, "rev-vdW-DF2": 1.18}, "in_r²SCAN+rVV10": {"each_atom's_nearest_in_the_slab_ang": ["Te 3.12, Te 3.13, Te 3.21"], "heights_over_the_clean_slab's_highest_atom_but_H_ang": [2.33], "largest_move_of_a_slab_atom_but_H_ang": 0.19, "bader_charge_e": 0.54, "atoms'_Hirshfeld_moments_muB": [0.0], "moment_of_the_cell_muB": 1.0, "highest_filled_and_lowest_empty_level_on_the_mesh_from_the_vacuum_eV": [-3.82, -3.43]}}, "free_atom's_unpaired_electrons": {"r²SCAN+rVV10": 1.0, "PBEsol": 1.0, "rev-vdW-DF2": 1.0, "HSE06+D3(BJ)": 1.0}, "clean_slab_in_r²SCAN+rVV10": {"band_edges_from_the_vacuum_on_a_3x3_mesh_through_Gamma_eV": [-5.07, -3.9]}, "other_runs": "Those of the lone adatom, the clean slab and the other references are in this pair's record of two atoms, and each smaller cluster's in its own.", "notes_on_the_results": {"doubts": ["The program questioned the state or energy of the lone adatom in HSE06+D3(BJ) (dispersion_reference_change), the heaped cluster of 4 in HSE06+D3(BJ) (dispersion_reference_change) and the heaped cluster in PBEsol (unconfirmed_state)."]}, "run_times": ["relaxations with a learned potential, and not DFT, 5 runs (53 atoms): 1 to 18 s each on one shared H100.", "search for a cluster's structures on the learned potential PET-MAD-S v1.6.0 (53 atoms): 233 s on 8 vCPUs (AMD EPYC).", "search for a cluster's structures on the learned potential PET-OMat-S v1.0.0 (53 atoms): 140 s on 8 vCPUs (Intel Xeon).", "r²SCAN+rVV10 points of a first look at a cluster, in the DFT code, 8 runs (53 atoms): 11 to 14 s each on one H100.", "r²SCAN+rVV10 points of a first look at a cluster (first steps chosen on PET-MAD-S v1.6.0, corrected to them), in the DFT code, 8 runs (53 atoms): 18 to 29 s each on one H100.", "r²SCAN+rVV10 points of a first look at a cluster (first steps chosen on PET-OMat-S v1.0.0, corrected to them), in the DFT code, 6 runs (53 atoms): 16 to 19 s each on one H100.", "r²SCAN+rVV10 points that relax a cluster (first steps chosen on PET-OMat-S v1.0.0, corrected to them), in the DFT code, 3 runs (53 atoms): 18 to 33 s each on one H100.", "r²SCAN+rVV10 points that relax a cluster (first steps chosen on PET-MAD-S v1.6.0, corrected to them), in the DFT code, 4 runs (53 atoms): 19 to 31 s each on one H100.", "r²SCAN+rVV10 points that relax a cluster, in the DFT code (53 atoms): 44 s on one H100.", "r²SCAN+rVV10 points that relax a cluster, with the search for lower states (first steps chosen on PET-OMat-S v1.0.0, corrected to them), in the DFT code, 2 runs (53 atoms): 33 to 39 s each on one H100.", "r²SCAN+rVV10 points that relax a cluster, with the search for lower states, in the DFT code (53 atoms): 30 s on one H100.", "PBEsol points that relax a cluster, with the search for lower states (first steps chosen on PET-OMat-S v1.0.0, corrected to them), in the DFT code, 2 runs (53 atoms): 24 to 35 s each on one H100.", "rev-vdW-DF2 points that relax a cluster, with the search for lower states (first steps chosen on PET-OMat-S v1.0.0, corrected to them), in the DFT code, 2 runs (53 atoms): 35 to 40 s each on one H100.", "r²SCAN+rVV10 single points of a cluster lifted off its slab, with the search for lower states, in the DFT code, 2 runs (5 atoms): 10 to 11 s each on one H100."]}